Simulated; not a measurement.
{"subject": "The ideal tensile strength of the Σ5 (210)[001] symmetric tilt boundary of Cu (fcc), with Sb in place of Cu", "series": ["Tensile strength of the Σ5 (210)[001] symmetric tilt boundary of Cu (fcc) with guests, at 7.0 atoms per nm²", "Tensile strength of grain boundaries of Cu (fcc) with Sb"], "method": "Plane-wave PAW DFT in VASP 6.6.1 (our patched build, which its runs name), at 0 K, without vibrations or spin–orbit coupling. A periodic bicrystal is stretched along its boundaries' normal, with its width held at the bulk's and no shear strain, and its atoms are relaxed at each step. The strength is the highest normal stress on that path. r²SCAN, PBEsol and RPBE each have a path of their own, on their own lattice and with their own random shaking. The cell is too small for a crack or a dislocation to start locally, so this is an ideal strength, far above a real one. The cell has 30 sites, is 3.6 Å across at its narrowest, and has two equivalent boundaries about 12 Å apart. Their starting form was proposed by a search on potentials, relaxed by DFT in our DFT code, and scaled to VASP's lattice. Strains count from that clean cell's height. Each boundary has one Sb atom for every 0.14 nm², started at the site that was lowest for it in a wider cell, though another may be lower at this coverage. Whether so much would gather there isn't tested. A large guest's path starts compressed, and that of a small one on a site may start stretched. The clean boundary is pulled in the same cell, which may be wider than its smallest repeat, and so weaker. The steps are of 3% strain, until the stress has fallen by a fifth, or for three steps after its highest. Two more, of 1.5% and 0.75%, then start from the highest point so far. Each step's start is shaken by 0.02 Å, and relaxed without symmetry, by an optimiser of ours, to 0.008 eV/Å, or until its stress is 30% under the highest. So a stress that is marked as not fully relaxed shows only where we stopped, and might have fallen to nothing. No test for saddles follows, and the highest point usually lies slightly past an instability. The datasets are Cu and Sb, the cutoff is 450 eV, and the Gaussian smearing is 0.15 eV. The bicrystal's mesh is 9×7×1. Stresses are corrected for the basis's own (Pulay) stress, which was found from the bulk's energies, and is +0.9 GPa in r²SCAN. The k-points that are listed for the lattice's runs are counted before the crystal's symmetry reduced them. The paths have no spin.", "known_errors": "In our tests, other shaking and a finer k-mesh changed 15 strengths of six boundaries by a median 2%, but one by over 10% (Cu with Bi), and moved Cu's stresses before the peak by up to 9% of its strength, and Al's by about 5%. Merely rerunning an Ir boundary that rearranges changed its strength by up to 12%. Doubling the cell's narrow side lowered the strength of Mo's Σ5 (310) by 11%, and made the Σ3 (111) of Mo and W give way sooner too, but didn't change that of NiAl's Σ5 (310). A second code, our DFT code, with the unstretched cell's height and shear relaxed, gave seven r²SCAN strengths from 5% lower to 0.5% higher. ", "lab_check": "This sort passed its lab check, of the sign of a guest's effect in metals, but with no margin. By the median of two or three boundaries, r²SCAN had the right sign for 36 of 37 pairs of guest and metal that mechanical tests find embrittled, and for 4 of 6 that they find strengthened. Three of those six changes are within 2% of zero, and it wrongly has Th weaken Ir by about 30%. Two more pairs had too few values. Most of the measurements are loose, and the strengths' sizes are unchecked.", "the_clean_boundary": {"strain_percent_and_stress_GPa": {"r²SCAN": [[0.0, 0.1], [3.0, 5.1], [6.0, 9.4], [9.0, 12.8], [12.0, 15.6], [15.0, 17.8], [16.5, 18.8], [17.25, 19.2], [18.0, 10.7, "not fully relaxed"]], "PBEsol": [[0.0, 0.2], [3.0, 5.4], [6.0, 9.8], [9.0, 13.3], [12.0, 16.2], [15.0, 18.5], [18.0, 20.2], [21.0, 21.4], [21.75, 14.6, "not fully relaxed"], [22.5, 15.1, "not fully relaxed"], [24.0, 14.5, "not fully relaxed"]], "RPBE": [[0.0, -0.2], [3.0, 3.8], [6.0, 7.1], [9.0, 9.7], [12.0, 11.7], [15.0, 13.4], [18.0, 14.8], [18.75, 9.6, "not fully relaxed"], [19.5, 9.9, "not fully relaxed"], [21.0, 9.8, "not fully relaxed"]]}, "strength_GPa": {"r²SCAN": 19.2, "PBEsol": 21.4, "RPBE": 14.8}, "r²SCAN_at_the_highest_stress": {"mean_sideways_stress_GPa": 13.2, "shear_stress_on_the_plane_GPa": 0.0}, "r²SCAN_structures": {"most_stretched_bond": {"atoms": "Cu–Cu", "length_A": {"at_0_percent": 2.66, "at_the_highest_stress": 3.28}, "its_nearer_atom_from_a_boundary_A": 0.0}, "roomiest_hole": {"at_0_percent": {"radius_to_the_nearest_nucleus_A": 2.0, "that_atom's_first_distance_from_a_boundary_A": 2}, "at_the_highest_stress": {"radius_to_the_nearest_nucleus_A": 2.3, "that_atom's_first_distance_from_a_boundary_A": 0}, "at_18_percent_not_fully_relaxed": {"radius_to_the_nearest_nucleus_A": 2.9, "that_atom's_first_distance_from_a_boundary_A": 2}}, "largest_sideways_slip_between_neighbours_A": {"at_the_highest_stress": 0.1, "at_18_percent_not_fully_relaxed": 0.7}}}, "the_boundary_with_Sb": {"strain_percent_and_stress_GPa": {"r²SCAN": [[0.0, -11.4], [3.0, -4.2], [6.0, 1.8], [9.0, 6.4], [12.0, 9.4], [15.0, 11.7], [18.0, 13.4], [18.75, 13.7], [19.5, 8.3, "not fully relaxed"], [21.0, 9.5, "not fully relaxed"]], "PBEsol": [[0.0, -11.4], [3.0, -4.0], [6.0, 2.1], [9.0, 6.8], [12.0, 10.0], [15.0, 12.4], [18.0, 14.1], [19.5, 14.8], [20.25, 15.1], [21.0, 9.1, "not fully relaxed"]], "RPBE": [[0.0, -8.5], [3.0, -2.9], [6.0, 1.7], [9.0, 5.1], [12.0, 7.4], [15.0, 9.2], [18.0, 10.6], [19.5, 11.1], [20.25, 7.7, "not fully relaxed"], [21.0, 7.6, "not fully relaxed"]]}, "strength_GPa": {"r²SCAN": 13.7, "PBEsol": 15.1, "RPBE": 11.1}, "r²SCAN_at_the_highest_stress": {"mean_sideways_stress_GPa": 8.9, "shear_stress_on_the_plane_GPa": 0.0}, "r²SCAN_structures": {"most_stretched_bond": {"atoms": "Cu–Cu", "length_A": {"at_0_percent": 2.43, "at_the_highest_stress": 3.26}, "its_nearer_atom_from_a_boundary_A": 1.2}, "roomiest_hole": {"at_0_percent": {"radius_to_the_nearest_nucleus_A": 2.2, "that_atom's_first_distance_from_a_boundary_A": 2}, "at_the_highest_stress": {"radius_to_the_nearest_nucleus_A": 2.3, "that_atom's_first_distance_from_a_boundary_A": 1}, "at_21_percent_not_fully_relaxed": {"radius_to_the_nearest_nucleus_A": 2.6, "that_atom's_first_distance_from_a_boundary_A": 0}}, "largest_sideways_slip_between_neighbours_A": {"at_the_highest_stress": 0.1, "at_21_percent_not_fully_relaxed": 0.5}}}, "result": {"strength_GPa": {"r²SCAN": 13.7, "PBEsol": 15.1, "RPBE": 11.1}, "change_from_the_clean_boundary_percent": {"r²SCAN": -28.6, "PBEsol": -29.3, "RPBE": -24.8}, "agreement": "The methods span 27% of the highest strength. In r²SCAN, PBEsol and RPBE it's weaker than the clean boundary."}, "structure": {"about": "The bicrystal at its highest stress, relaxed in r²SCAN, in Cartesian Å. Its boundaries began near 0.5 and 0.0 of its height.", "cell": [[3.583, 0.0, 0.0], [-1.791, 4.006, 0.0], [0.0, 0.0, 29.373]], "atoms": ["Cu 0.91 2.32 1.63", "Cu 2.70 0.70 2.62", "Cu -0.88 3.11 3.44", "Cu 0.91 1.55 4.28", "Cu 0.91 3.96 5.17", "Cu -0.88 2.39 6.05", "Cu 0.91 0.80 6.90", "Cu 0.91 3.22 7.79", "Cu 2.70 1.64 8.64", "Cu 0.91 0.06 9.52", "Cu 0.91 2.48 10.40", "Cu 2.70 0.92 11.25", "Cu -0.88 3.33 12.07", "Cu 0.90 1.71 13.06", "Cu 0.89 1.70 16.31", "Cu -0.90 3.32 17.31", "Cu 2.69 0.91 18.12", "Cu 0.90 2.47 18.97", "Cu 0.90 0.05 19.86", "Cu 2.69 1.63 20.73", "Cu 0.90 3.21 21.58", "Cu 0.90 0.79 22.47", "Cu -0.89 2.38 23.32", "Cu 0.90 3.95 24.20", "Cu 0.90 1.53 25.09", "Cu -0.89 3.09 25.93", "Cu 2.69 0.69 26.76", "Cu 0.90 2.31 27.74", "Sb 2.69 0.09 14.67", "Sb -0.88 3.92 -0.04"]}, "run_times": ["r²SCAN stresses of the perfect crystal, for its lattice, in VASP (1 atoms): 138 s on 16 vCPUs (AMD EPYC).", "PBEsol stresses of the perfect crystal, for its lattice, in VASP (1 atoms): 50 s on 16 vCPUs (AMD EPYC).", "RPBE stresses of the perfect crystal, for its lattice, in VASP (1 atoms): 86 s on 16 vCPUs (AMD EPYC).", "r²SCAN relaxation in VASP, 19 runs (30 atoms): 1,199 to 6,098 s each on 32 vCPUs (AMD EPYC, Intel Xeon).", "PBEsol relaxation in VASP, 21 runs (30 atoms): 342 to 2,456 s each on 32 vCPUs (AMD EPYC, Intel Xeon).", "RPBE relaxation in VASP, 20 runs (30 atoms): 399 to 2,627 s each on 32 vCPUs (AMD EPYC, Intel Xeon)."]}